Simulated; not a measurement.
{"series": "The ideal strength of fcc crystals in tension along [2 2 1]", "what_changes": "the crystal", "about": "These values are gathered from the members' own records, and the series may have further members that aren't given here. A pair of members is compared in the methods that have both. The methods disagree on it if two put it in opposite orders, each by more than any stated margin, and it's otherwise too close to tell if one is within that margin. Signs are counted likewise. A percentage is null where the mean size is within the margin. Agreement between methods doesn't show that they're right.", "quantities": [{"quantity": "the peak stress, in GPa", "methods_and_checks": ["The ideal strength is the first peak of the true stress against the engineering strain, along a path that keeps the cell's periodicity and the symmetry that the load leaves. It is an upper bound for a crystal with no defects, and real ones usually fail far below it. Each functional followed its own path in VASP 6.6.1 (a patched build). On the cases calculated so far, the main method missed its check against published measurements, most of them taken from abstracts or at second hand: the limit in tension should be at least the strength of the best whiskers, nanowires and sheets, and was 2.4 times that at the median of 31 axes. But it was over 10% below in 5, mostly fcc metals along [1 1 0], whose measurements are themselves doubtful. Over all, the order was right in 84% of the pairs whose measurements differ by over 30%."], "members": [{"member": "fcc Al", "r2SCAN": 7.34, "PBEsol": 5.79, "RPBE": 5.21}, {"member": "fcc Cu", "r2SCAN": 6.83, "PBEsol": 7.12, "RPBE": 5.56}, {"member": "fcc Ru", "note": "In r²SCAN the path becomes unstable at about 4.4% strain and 20.9 GPa, which is 48% of its highest stress, by a soft phonon at q = (1, 0, 0). Beyond that the crystal would leave this path. It may fail there, or turn into a less symmetric form that carries more, which wasn't followed.", "r2SCAN": 43.4, "PBEsol": 44.5, "RPBE": 38.2}, {"member": "fcc Rh", "note": "In r²SCAN the path becomes unstable at about 8.0% strain and 22.7 GPa, which is 96% of its highest stress, by a soft phonon at q = (0.5, 0.5, -0.5). Beyond that the crystal would leave this path. It may fail there, or turn into a less symmetric form that carries more, which wasn't followed.", "r2SCAN": 23.5, "PBEsol": 26.4, "RPBE": 21.2}, {"member": "fcc Ir", "note": "In r²SCAN the path becomes unstable at about 7.2% strain and 31.6 GPa, which is 90% of its highest stress, by a soft phonon at q = (0.5, 0.5, -0.5). Beyond that the crystal would leave this path. It may fail there, or turn into a less symmetric form that carries more, which wasn't followed.", "r2SCAN": 35.3, "PBEsol": 36.7, "RPBE": 31.2}], "agreement": {"margin": 0.2, "all methods": {"on_each_member's_sign": {"agree": 5, "disagree": 0}, "on_each_pair's_order": {"agree": 9, "disagree": 1}}, "PBEsol against r2SCAN": {"on_each_member's_sign": {"agree": 5, "disagree": 0}, "on_each_pair's_order": {"agree": 9, "disagree": 1}, "mean_difference": 0.828, "mean_absolute_difference_as_percent_of_the_mean_size": 6.2, "mean_absolute_difference_in_changes_between_members_as_percent_of_their_mean_size": 9.9}, "RPBE against r2SCAN": {"on_each_member's_sign": {"agree": 5, "disagree": 0}, "on_each_pair's_order": {"agree": 9, "disagree": 1}, "mean_difference": -3.0, "mean_absolute_difference_as_percent_of_the_mean_size": 12.9, "mean_absolute_difference_in_changes_between_members_as_percent_of_their_mean_size": 9.7}}}, {"quantity": "the strain at the peak, in per cent", "methods_and_checks": ["The ideal strength is the first peak of the true stress against the engineering strain, along a path that keeps the cell's periodicity and the symmetry that the load leaves. It is an upper bound for a crystal with no defects, and real ones usually fail far below it. Each functional followed its own path in VASP 6.6.1 (a patched build). On the cases calculated so far, the main method missed its check against published measurements, most of them taken from abstracts or at second hand: the limit in tension should be at least the strength of the best whiskers, nanowires and sheets, and was 2.4 times that at the median of 31 axes. But it was over 10% below in 5, mostly fcc metals along [1 1 0], whose measurements are themselves doubtful. Over all, the order was right in 84% of the pairs whose measurements differ by over 30%."], "members": [{"member": "fcc Al", "r2SCAN": 12.5, "PBEsol": 12.5, "RPBE": 12.5}, {"member": "fcc Cu", "r2SCAN": 6.2, "PBEsol": 6.7, "RPBE": 6.9}, {"member": "fcc Ru", "note": "In r²SCAN the path becomes unstable at about 4.4% strain and 20.9 GPa, which is 48% of its highest stress, by a soft phonon at q = (1, 0, 0). Beyond that the crystal would leave this path. It may fail there, or turn into a less symmetric form that carries more, which wasn't followed.", "r2SCAN": 15.0, "PBEsol": 15.0, "RPBE": 15.0}, {"member": "fcc Rh", "note": "In r²SCAN the path becomes unstable at about 8.0% strain and 22.7 GPa, which is 96% of its highest stress, by a soft phonon at q = (0.5, 0.5, -0.5). Beyond that the crystal would leave this path. It may fail there, or turn into a less symmetric form that carries more, which wasn't followed.", "r2SCAN": 10.0, "PBEsol": 10.0, "RPBE": 10.0}, {"member": "fcc Ir", "note": "In r²SCAN the path becomes unstable at about 7.2% strain and 31.6 GPa, which is 90% of its highest stress, by a soft phonon at q = (0.5, 0.5, -0.5). Beyond that the crystal would leave this path. It may fail there, or turn into a less symmetric form that carries more, which wasn't followed.", "r2SCAN": 10.0, "PBEsol": 10.6, "RPBE": 10.0}], "agreement": {"margin": 2.0, "all methods": {"on_each_member's_sign": {"agree": 5, "disagree": 0}, "on_each_pair's_order": {"agree": 8, "disagree": 0, "too_close_to_tell": 2}}, "PBEsol against r2SCAN": {"on_each_member's_sign": {"agree": 5, "disagree": 0}, "on_each_pair's_order": {"agree": 8, "disagree": 0, "too_close_to_tell": 2}, "mean_difference": 0.22, "mean_absolute_difference_as_percent_of_the_mean_size": 2.0, "mean_absolute_difference_in_changes_between_members_as_percent_of_their_mean_size": 8.5}, "RPBE against r2SCAN": {"on_each_member's_sign": {"agree": 5, "disagree": 0}, "on_each_pair's_order": {"agree": 9, "disagree": 0, "too_close_to_tell": 1}, "mean_difference": 0.14, "mean_absolute_difference_as_percent_of_the_mean_size": 1.3, "mean_absolute_difference_in_changes_between_members_as_percent_of_their_mean_size": 7.0}}}]}